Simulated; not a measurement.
{"property": "segregation of a dopant, solute or vacancy to a planar fault", "host": "TiSi2", "host_structure": "C54", "fault": "stacking fault on (0 0 1), with a shift of 1/4[1 1 0]", "guest": "Si on a site of Ti", "series": ["Guests on sites of Ti at the stacking fault on (0 0 1), with a shift of 1/4[1 1 0] in C54 TiSi2"], "definition": "A segregation energy is that of the cell with the guest at a site, less that with it at the reference, 11.8 Å from the fault's middle. A negative one means that the fault binds the guest.", "method": "r²SCAN, with plane waves and PAW, in a fixed periodic cell of 108 sites, in which the faults lie 26 Å apart and the guest 8.2 Å from its images. The learned potential PET-MAD, which knows no charge, relaxed 15 starts, with the guest or its neighbours pushed off each site. r²SCAN relaxed every atom, from each ideal site, keeping each start's symmetry. The plane waves faded out smoothly about a cutoff of 360 eV, with Gaussian smearing of 0.2 eV, and energies are taken to zero width. It was relaxed on 3×3×1 k-points, and its energy is on 9×9×2. The DFT code's search for lower electronic states ran on each final structure, on the coarser mesh, and included magnetic ones. PBEsol and RPBE repeated the main sites as single points on r²SCAN's structures, at 330 and 330 eV. The structures were scaled by 0.996 for PBEsol and 1.011 for RPBE, which brings the pure host to that functional's own volume. There is no spin–orbit coupling, and no vibration or temperature. Neighbours are listed out to 3.07 Å, or to 1.22 times the nearest one's distance if that is more.", "known_errors": "These segregation energies haven't been checked against measurements. Wider or longer cells, or denser k-meshes, moved the energies of ten substitutional solutes in nonmagnetic elemental metals by 0.005 eV (5%) on average, and at most by 0.02. Larger cells weren't tried in compounds. A search with three times the starts and no symmetry changed one of 13 cases drawn at random, none of them an interstitial, by over 0.01 eV. That was Ni in TiN, by 0.06, which can leave its site in several directions. A metal's expansion is an estimate, corrected by the finer mesh's stress and a guessed stiffness, and can differ by 0.05 Å from its relaxed structure's.", "doubts": ["Some of these results are doubtful; see the notes after them."], "segregation_energy_on_the_site_nearest_the_fault's_middle_eV": {"r2SCAN": -0.309, "PBEsol": -0.282, "RPBE": -0.267}, "agreement": "The methods agree on the sign. They span 0.042, or 15% of their mean size.", "sites": [{"height_ang": 1.09, "segregation_energy_eV": {"r2SCAN": -0.309, "PBEsol": -0.282, "RPBE": -0.267}, "r2SCAN": {"without_the_guest": {"neighbours_ang": "2 Si at 2.551, 2 Si at 2.574, 2 Si at 2.710, 2 Si at 2.740, 2 Si at 2.804", "bader_charge_e": 1.25}, "neighbours_ang": "1 Si at 2.432, 1 Si at 2.464, 1 Si at 2.526, 1 Si at 2.531, 1 Si at 2.657, 1 Ti at 2.668, 1 Si at 2.691, 1 Ti at 2.826, 1 Si at 2.938", "move_off_the_site_ang": 0.74, "bader_charge_e": -0.16, "segregation_on_the_coarser_mesh_eV": -0.325}}, {"height_ang": 3.2, "segregation_energy_eV": {"r2SCAN": -0.283, "PBEsol": -0.247, "RPBE": -0.251}, "r2SCAN": {"without_the_guest": {"neighbours_ang": "2 Si at 2.562, 2 Si at 2.569, 2 Si at 2.720, 2 Si at 2.759, 2 Si at 2.775", "bader_charge_e": 1.25}, "neighbours_ang": "1 Si at 2.395, 1 Si at 2.502, 1 Si at 2.544, 2 Si at 2.643, 1 Ti at 2.690, 1 Si at 2.698, 1 Si at 2.969, 1 Ti at 2.983", "move_off_the_site_ang": 0.61, "bader_charge_e": -0.13, "segregation_on_the_coarser_mesh_eV": -0.286}}, {"height_ang": 5.37, "segregation_energy_eV": {"r2SCAN": -0.165}, "r2SCAN": {"without_the_guest": {"neighbours_ang": "2 Si at 2.537, 2 Si at 2.558, 2 Si at 2.727, 2 Si at 2.740, 2 Si at 2.786", "bader_charge_e": 1.25}, "neighbours_ang": "1 Si at 2.399, 1 Si at 2.494, 1 Si at 2.562, 1 Si at 2.584, 1 Si at 2.634, 1 Si at 2.679, 1 Ti at 2.705, 1 Si at 2.909, 1 Ti at 2.915", "move_off_the_site_ang": 0.62, "bader_charge_e": -0.1, "segregation_on_the_coarser_mesh_eV": -0.172}}, {"height_ang": 9.62, "segregation_energy_eV": {"r2SCAN": -0.014}, "r2SCAN": {"without_the_guest": {"neighbours_ang": "4 Si at 2.545, 4 Si at 2.739, 2 Si at 2.775", "bader_charge_e": 1.25}, "neighbours_ang": "1 Si at 2.429, 1 Si at 2.448, 1 Si at 2.494, 1 Si at 2.599, 1 Si at 2.639, 1 Si at 2.674, 1 Ti at 2.694, 1 Ti at 2.777, 1 Si at 2.820", "move_off_the_site_ang": 0.68, "bader_charge_e": -0.09, "segregation_on_the_coarser_mesh_eV": -0.025}}, {"height_ang": 11.75, "role": "the reference", "stands_at_eV": 0.0, "r2SCAN": {"without_the_guest": {"neighbours_ang": "4 Si at 2.546, 4 Si at 2.738, 2 Si at 2.777", "bader_charge_e": 1.25}, "neighbours_ang": "1 Si at 2.431, 1 Si at 2.453, 1 Si at 2.489, 1 Si at 2.607, 1 Si at 2.631, 1 Si at 2.695, 1 Ti at 2.714, 1 Ti at 2.765, 1 Si at 2.794", "move_off_the_site_ang": 0.67, "bader_charge_e": -0.09}}], "relaxation_volume_at_the_reference_from_the_cell's_pressure_r2SCAN_ang3": 1.3, "clean_fault_r2SCAN": {"energy_mJ_per_m2": 186, "expansion_along_the_normal_ang": 0.08, "volume_for_each_site_ang3": 14.01}, "perfect_crystal_r2SCAN": {"space_group": "Fddd (70)", "unstrained_cell_to_which_the_indices_refer": {"a_ang": 8.228, "b_ang": 4.778, "c_ang": 8.523, "alpha": 90.0, "beta": 90.0, "gamma": 90.0}, "bulk_modulus_at_fixed_shape_and_sites_GPa": 151}, "structures_r2SCAN": {"about": "The atoms are those nearest the guest, in Å from it, with z along the fault's normal.", "cell_ang": [[7.115, 4.132, 0.0], [-7.157, 4.132, 0.0], [-1.179, -2.066, 25.653]], "at_a_height_of_1.09_ang": ["Si 0.000 0.000 0.000", "Si 0.065 2.428 0.110", "Si 1.327 0.058 -2.076", "Si -2.406 0.763 0.091", "Si -1.132 -0.134 2.259", "Si -0.997 -1.441 -1.998", "Ti -1.054 1.386 -2.021", "Si 2.592 0.714 0.132", "Ti 1.203 1.302 2.201", "Si 1.196 -1.452 2.257", "Si -2.315 -2.071 0.172", "Si 2.453 -2.066 0.129", "Si 0.169 -3.378 0.152", "Si 1.335 2.730 -2.042", "Ti 1.336 -2.759 -2.070", "Si -1.112 2.709 2.285", "Ti -1.134 -2.822 2.317", "Si -3.483 0.054 -2.043", "Si 3.555 -0.047 2.291", "Si 0.162 0.707 -4.181", "Si -3.463 -1.429 2.286", "Ti -3.519 1.330 2.273", "Ti 3.702 1.389 -2.037", "Si 3.711 -1.418 -2.027", "Si 1.214 -0.089 4.401"], "at_the_reference": ["Si 0.000 0.000 0.000", "Si -2.096 -1.232 -0.045", "Si 0.605 -1.109 2.103", "Si -0.589 1.062 -2.173", "Si -1.919 1.764 -0.029", "Si 0.602 -2.560 -0.058", "Si 0.654 1.631 2.043", "Ti -1.764 0.278 2.044", "Ti -0.598 -1.669 -2.122", "Si 1.766 -0.245 -2.151", "Si 0.544 3.062 -0.084", "Si 2.944 -1.066 -0.029", "Si 2.883 1.650 -0.054", "Si -1.729 -2.451 2.097", "Ti 2.986 0.295 2.115", "Si -2.945 -0.293 -2.193", "Ti 1.773 2.442 -2.216", "Ti -4.204 0.323 -0.056", "Si -0.555 -0.381 4.214", "Si -0.566 -0.296 -4.301", "Si 3.016 -2.446 2.091", "Ti 0.610 -3.868 2.083", "Ti -3.020 2.437 -2.179", "Si -0.602 3.827 -2.195"]}, "notes_on_the_results": {"doubts": ["The guest lies 0.67 Å off its site at the reference, and not every direction was tried at each site. "]}, "run_times": ["r²SCAN relaxation of the perfect crystal, in the DFT code (6 atoms): 77 s on 8 vCPUs (AMD EPYC).", "a search of a boundary's structures on the learned potential PET-MAD (36 atoms): 45 s on 16 vCPUs (AMD EPYC).", "r²SCAN relaxation of a fault, with single points of it and of the perfect crystal, in the DFT code (36 atoms): 435 s on 16 vCPUs (AMD EPYC).", "a search of a guest's sites and forms on the learned potential PET-MAD (108 atoms): 33 s on 16 vCPUs (AMD EPYC).", "r²SCAN runs of the wide cell without a guest, in the DFT code, 2 runs (108 atoms): 159 to 273 s each on 16 vCPUs (AMD EPYC).", "r²SCAN relaxation and single point of a guest at one site, in the DFT code, 5 runs (108 atoms): 407 to 890 s each on 16 vCPUs (AMD EPYC, Intel Xeon, Intel Xeon 6975P-C).", "PBEsol search for the perfect crystal's volume, in the DFT code (6 atoms): 32 s on 8 vCPUs (AMD EPYC).", "PBEsol single points on r²SCAN's structures, in the DFT code, 3 runs (108 atoms): 249 to 461 s each on 16 vCPUs (Intel Xeon, Intel Xeon 6975P-C).", "RPBE search for the perfect crystal's volume, in the DFT code (6 atoms): 28 s on 8 vCPUs (AMD EPYC).", "RPBE single points on r²SCAN's structures, in the DFT code, 3 runs (108 atoms): 216 to 426 s each on 16 vCPUs (AMD EPYC, Intel Xeon, Intel Xeon 6975P-C)."]}